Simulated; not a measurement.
{"material": "Pm-3m HoHg(110) on F-43m ZnS(110)", "family": "metals on semiconductors and insulators", "design": {"substrate": "ZnS", "film": "HoHg", "fit": 1}, "method": "One abrupt interface between two stoichiometric slabs in vacuum, at 0 K, with the film strained to the substrate. Each crystal was relaxed beforehand in r²SCAN+rVV10 in VASP. The learned potential PET-MAD ranked its faces and endings, and with D3 chose the arrangement, and but for a ferromagnet set the film's thinning and inner displacements and each slab's far face, which DFT holds as they are. r²SCAN+rVV10 in our DFT code (PAW, 480 eV, dipole correction) relaxed up to 6 Å on each side of the interface, and the same atoms of each slab alone, for up to three pairs of endings. The values are those of the pair with the highest work of separation less what its two cuts cost in the potential. Band edges are those of the unstrained bulk crystals in HSE06, plus any spin–orbit shift from r²SCAN in VASP, lined up by the atoms' potentials in each slab's middle, and followed to the interface along any field there.", "check_against_measurements": {"summary": "The barriers were compared with published measurements on 249 pairs, whatever face was measured and with a pair's two barriers related by its measured gap, and were 0.45 eV off for electrons and 0.53 for holes (root mean square), with the largest misses on wide gaps. Their differences between two substrates under one metal beat predicting none, though for electrons only narrowly without the gaps of over 5 eV, but those between two metals on one substrate didn't: they were 0.44 eV off against 0.38, though 70% of those measured at 0.2 eV or more had the right sign. The works were compared with those of 62 pairs, mostly from liquid drops on ceramics or glass and then raised by 28% (the median by which the solid metals' calculated surface energies exceed their liquids' measured surface tensions), and were 0.76 J/m² too high on average, most of all on nitrides, SiC and diamond, and their differences were worse than predicting none (1.04 against 0.54 J/m²). The dipole is unchecked. Where two metals' barriers were calculated to differ by 0.65 eV or more, the measured difference was typically a third of that, so a ranking of metals is the calculation's, and may not hold in real contacts. The 25 electron barriers that were calculated at 0.6 eV or less, with 1.5 eV or more for holes, were 0.5 eV too low on average. About a fifth of the library was added after this comparison: most of its magnets, ordered alloys and semimetals, every crystal of over 24 atoms, and those with Pr, Nd or a noble gas. Eleven electron barriers with those metals, seven of them Cr's, were then 0.77 eV off, or 0.43 without Cr on BN, which was 2.2 eV too low. Three more were stopped unfinished.", "properties": {"electron barrier": {"bar": "missed, with an error in a change of substrate of 0.63 eV, against a bar of 0.40 and 1.31 for predicting no change", "least_change_taken_as_resolved": "0.65 eV"}, "hole barrier": {"bar": "missed, with an error in a change of substrate of 0.80 eV, against a bar of 0.40 and 1.71 for predicting no change", "least_change_taken_as_resolved": "0.8 eV"}}, "failed": {"a barrier's change between two metals on one substrate": "an error of 0.44 eV, against a bar of 0.40 and 0.38 for predicting no change", "work of separation": "an error in a change of 1.04 J/m², against a bar of 0.45 and 0.54 for predicting no change"}}, "known_limit": "Against measurements of liquid metals on crystals with a gap, this method's works of separation did worse than predicting no change. They are those of ideal, clean faces, and can be many times the measured ones, above all on diamond, SiC and nitrides. Where our DFT code holds a lanthanide's 4f shell in the core, it uses pslibrary's PAW files with an added f projector. That projector was set by agreement with VASP, so a repeat in VASP isn't wholly independent. Our DFT code often warns that a k-mesh, which is shifted off Γ, lacks the crystal's symmetry. For 107 bulk crystals with that warning, the HSE06 gaps were within 0.1 eV of VASP's. Its effect on the slabs is untested.", "warnings": ["The 4f electrons of Ho are held in the core, as for a trivalent atom.", "Nothing tests whether the two crystals would react, or whether this interface could be grown. Other faces, endings or oxygen contents can give very different values."], "substrate": {"formula": "ZnS", "space_group": "F-43m", "lattice_lengths_A": [5.37, 5.37, 5.37], "face": "(110)", "cells_in_the_ending": 1, "outer_planes_before_relaxing": "ZnS, ZnS at 1.9 Å", "hse06_gap_eV": 3.4, "spin_orbit_coupling_included": true, "bare_ionisation_energy_eV": 6.79, "bare_electron_affinity_eV": 3.39}, "film": {"formula": "HoHg", "space_group": "Pm-3m", "lattice_lengths_A": [3.66, 3.66, 3.66], "face": "(110)", "cells_in_the_ending": 1, "outer_planes_before_relaxing": "HoHg, HoHg at 2.6 Å", "bare_work_function_eV": 3.72}, "fit": "1 cell of HoHg(110) on 1 of ZnS(110), with [001] along [1-10], in 20.4 Å² and 30 atoms; the film is strained by +3.8% and +3.8% in the plane and −3.0% along its normal", "values": {"electron_barrier_eV": 0.95, "hole_barrier_eV": 2.45, "work_of_separation_J_per_m2": 1.83, "shortest_distance_across_A": 2.74, "interface_dipole_eV": -0.61}, "standard_errors": {}, "definitions": {"electron_barrier_eV": "The substrate's conduction edge less the Fermi level.", "hole_barrier_eV": "The Fermi level less the substrate's valence edge.", "work_of_separation_J_per_m2": "The energy to part the interface into two relaxed slabs, with the film still strained.", "shortest_distance_across_A": "The shortest distance between an atom of the substrate and one of the film.", "interface_dipole_eV": "How far joining raises the film's levels against the substrate's, from where a common vacuum level puts them."}, "search": ["the learned potential PET-MAD, with D3's dispersion, relaxed 32 placings, and has a work of separation of 1.77 J/m² for this one", "ZnS ends, before relaxing and in one cell of its face, in ZnS, ZnS at 1.9 Å", "HoHg ends, before relaxing and in one cell of its face, in HoHg, HoHg at 2.6 Å", "the potential has no spin, and was given Y in place of Ho"], "other_endings": [], "bonding": "shortest distance across 2.74 Å (Ho–S, the film's atom first); contacts within 1.17 times their covalent radii and 0.7 Å of both atoms' shortest: Ho–S 9.8 per nm² at 2.74–2.75 Å, Hg–Zn 9.8 per nm² at 2.80 Å, Ho–Zn 9.8 per nm² at 3.06–3.25 Å", "structure": {"cell_A": [[3.798, 0.0, 0.0], [0.0, 5.37, 0.0], [0.0, 0.0, 43.2]], "symbols": "Zn S Zn S Zn S Zn S Zn S Zn S Zn S Zn S Zn S Zn S Ho Hg Ho Hg Ho Hg Ho Hg Ho Hg", "substrate_atoms": 20, "positions_from_the_learned_potential_A": [[1.9, 3.07, 7.43], [3.8, 4.12, 6.86], [0.0, 5.37, 8.8], [1.9, 1.34, 8.91], [1.9, 2.7, 10.81], [0.0, 4.05, 10.76], [3.8, 5.37, 12.68], [1.9, 1.34, 12.68], [1.9, 2.69, 14.58], [3.8, 4.03, 14.58], [0.0, 0.0, 16.48], [1.9, 1.34, 16.48], [1.9, 2.69, 18.38], [0.0, 4.03, 18.38], [3.8, 0.0, 20.27], [1.9, 1.33, 20.28], [1.9, 2.67, 22.15], [0.0, 4.01, 22.17], [0.03, 4.93, 24.3], [1.89, 1.39, 24.09], [0.01, 2.06, 36.28], [1.91, 4.75, 36.34], [0.02, 4.75, 33.79], [1.91, 2.07, 33.78], [0.02, 2.07, 31.22], [1.91, 4.75, 31.22], [0.02, 4.73, 28.73], [1.91, 1.95, 28.57], [3.79, 2.13, 25.95], [1.93, 4.62, 26.38]], "relaxed_positions_A": [[1.9, 3.07, 7.43], [3.8, 4.12, 6.86], [0.0, 5.37, 8.8], [1.9, 1.34, 8.91], [1.9, 2.7, 10.81], [0.0, 4.05, 10.76], [3.8, 5.37, 12.68], [1.9, 1.34, 12.68], [1.9, 2.69, 14.58], [3.8, 4.03, 14.58], [0.0, 0.0, 16.48], [1.9, 1.34, 16.48], [1.9, 2.69, 18.38], [0.0, 4.03, 18.38], [3.8, 0.01, 20.28], [1.9, 1.34, 20.27], [1.9, 2.68, 22.16], [0.0, 4.03, 22.17], [0.01, 4.89, 24.31], [1.9, 1.41, 24.11], [0.01, 2.1, 36.18], [1.91, 4.79, 36.24], [0.02, 4.79, 33.69], [1.9, 2.1, 33.69], [0.01, 2.11, 31.12], [1.91, 4.79, 31.12], [0.01, 4.68, 28.66], [1.91, 1.89, 28.56], [3.81, 2.1, 25.96], [1.91, 4.56, 26.34]], "largest_force_eV_per_A": 0.026}, "run_times": ["structure search with the learned potential PET-MAD and D3 (30 atoms): 100 s on 16 vCPUs (AMD EPYC).", "r²SCAN+rVV10 potentials and edges of a bulk crystal in our DFT code (2 atoms): 4 s on 16 vCPUs (AMD EPYC).", "HSE06 band edges of a bulk crystal in our DFT code (2 atoms): 9 s on 16 vCPUs (Intel Xeon).", "r²SCAN+rVV10 relaxation of a slab in our DFT code, 3 runs (10 to 30 atoms): 15 to 42 s each on 16 vCPUs (AMD EPYC).", "r²SCAN+rVV10 single point of a slab in our DFT code, 3 runs (10 to 30 atoms): 10 to 32 s each on 16 vCPUs (AMD EPYC)."]}